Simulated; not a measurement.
{"reaction": "Hf(CH3O)2(OH)2 + H2O → Hf(CH3O)(OH)3 + CH3OH", "what": "Protolysis in the gas: the OH of H2O takes the place of CH3O on Hf, and that leaves with its H.", "about": "One reaction of two uncharged molecules in the gas. The first is a precursor for atomic layer or chemical vapour deposition, a fragment of one or the product of its earlier exchanges, and the other a co-reactant, etchant, by-product or radical that it may meet. Such reactions run where doses overlap, and are only analogues of those on a surface. The reaction was listed by rule, so the same pair may react faster in another way, and its molecules may never have been made. Each is taken as a monomer, though some, such as BH3 and many of Al's, dimerise. Formulas show which atoms are joined, and no multiple bonds.", "method": {"program": "PySCF 2.15.1, in Gaussian basis sets with density fitting. Elements beyond Kr have scalar-relativistic core potentials, and lighter ones no relativity.", "search": "The learned potential OrbMol-v2 searched each molecule's shapes, conformers and spins. It sought the path from random guesses with the bonds half made, and by drawing the free molecules together, and followed each saddle down on both sides. Isomers of one complex are taken to interconvert freely.", "structures": "The lowest few forms of each molecule and the lowest path's saddles were relaxed in ωB97X-D3(BJ), in def2-TZVP with def2-SVP on C and H. So were that path's intermediates, and the reactants' complex and the deepest one where the potential binds them by over 34 kJ/mol, in one whole spin. That functional also gave the harmonic vibrations (by finite differences), the dipoles, the Mayer bond orders and the Hirshfeld charges, whose free atoms are spherical, spin-restricted Hartree–Fock ones.", "energies": "Single points on those structures in def2-TZVPD, with no counterpoise correction. ωB97M-V is the main method, and each molecule has the spin that is lowest in it. Open shells are unrestricted, and so is a singlet saddle, pair's complex or molecule with a partly filled d shell, where ωB97X-D3(BJ) finds that lower. Those states were tested for stability only in that functional, from which the others start. The d⁰ molecules of Cr, Ru and Os were tested too, unless a doubt says otherwise, but are taken as open shells only where all four functionals prefer that by 8 kJ/mol or more, since exact exchange favours it. Other singlet molecules are restricted and untested. r²SCAN has no exact exchange, and usually puts barriers too low. Spin–orbit coupling is left out, but for the levels of free O, OH and halogen atoms, which are from separate first-order PBE0 runs in our DFT code.", "CCSD(T)": "On restricted Hartree–Fock orbitals with a frozen core, in def2-TZVPP, plus MP2's change on going to def2-QZVPP. It isn't extrapolated to a complete basis. Transition metals' outer s and p shells, and the d shells of Ga to Br and In to I, are correlated in these valence bases with no counterpoise correction, which overbinds their saddles and complexes (by up to 26 kJ/mol, or 39%, in a few tests in MP2).", "thermal_terms": "Ideal gases at 1 bar, of rigid rotors with unscaled harmonic vibrations, each in one conformer. The entropy of modes under about 100 cm⁻¹ is damped by Grimme's formula. All the methods share these terms.", "rates": "Transition-state theory from the free reactants over each saddle, with Eckart's tunnelling. That is in series with their meeting, as hard spheres 5 Å across, and with the products' parting, by detailed balance with such a meeting (or for a single product, with its falling apart at kT/h). They're forward rates, in the limit of high pressure, with any complex in a steady state. An error of 10 kJ/mol changes one eightfold at 300 °C. The shared entropies' error can be tenfold too, and isn't in the spread."}, "known_errors": ["Against measurements on small molecules, ωB97M-V missed three of our five marks. Its reaction enthalpies are off by 7 kJ/mol on average (8%) in 27 cases with no transition metal, which passed, and by 20 (24%) in 14 with one, which missed. Its 16 rates of abstraction are off threefold on average, which passed. Its 12 other rates are off twentyfold, and their changes between like cases by 106%, which missed. The worst are its only two of transition metals: Ti(NMe2)4 with NH3 is ten million times too slow, for no known reason, and Fe(CO)4 with H2, which changes spin, 20,000 times too fast. Its 20 activation energies are off by 7 kJ/mol (42%), which missed. In that order CCSD(T), which lacks that Ti case, is off by 6%, 16%, elevenfold, eightfold and 21%. Four more cases have no calculated rate. Nearly all the rates are of silanes and germanes, and none is of Mo, W, Ru, Rh or Ir, nor of an exchange between centres, a silylation, an addition to an oxo or a transfer of O.", "In 47 random cases with a rate, most of them small, a separate search from other random starts gave one over ten times higher in 1 (2%), by 300,000 times, and over ten times lower in 2.", "DFT refines only the potential's lowest saddle for a stage, unless that fails. "], "molecules": {"Hf(CH3O)2(OH)2": {"spin": "singlet", "reacting_bonds": ["Hf–O 1.93 Å, order 0.99"], "charges_e": ["Hf +0.88"], "dipole_D": 0.1, "symmetry_number": 2}, "H2O": {"spin": "singlet", "reacting_bonds": ["H–O 0.96 Å, order 1.00"], "dipole_D": 2.05, "symmetry_number": 2}, "Hf(CH3O)(OH)3": {"spin": "singlet", "reacting_bonds": ["Hf–O 1.94 Å, order 0.99"], "charges_e": ["Hf +0.88"], "dipole_D": 0.15, "symmetry_number": 3}, "CH3OH": {"spin": "singlet", "reacting_bonds": ["H–O 0.96 Å, order 0.98"], "dipole_D": 1.78, "symmetry_number": 1}}, "reaction_enthalpy_at_298_K_kJ_mol": {"ωB97M-V": 7.3, "PW6B95-D3(BJ)": 9.5, "PBE0-D3(BJ)": 9.7, "r²SCAN-D4": 9.3, "CCSD(T)": 10.7, "range": "3.4 kJ/mol, 37% of their mean size", "signs": "agree"}, "of_which_zero_point_kJ_mol": 1.6, "reaction_entropy_at_298_K_J_mol_K": 16.8, "ωB97M-V_reaction_free_energy_at_1_bar_kJ_mol": {"100 °C": 0.4, "200 °C": -2.3, "300 °C": -5.1, "400 °C": -8.1}, "paths": [{"whole_spin": "singlet", "tries": 224, "path": "The lowest found. A lower one may exist.", "stages": [{"saddle_between": "the reactants' complex and the products' complex, by descents on the potential, whose saddle is like this one", "imaginary_mode_cm-1": "799i", "enthalpy_over_the_free_reactants_at_298_K_kJ_mol": {"ωB97M-V": -15.5, "PW6B95-D3(BJ)": -8.6, "PBE0-D3(BJ)": -19.0, "r²SCAN-D4": -27.4, "CCSD(T)": -14.4, "range": "18.8 kJ/mol, 111% of their mean size", "signs": "agree"}, "of_which_zero_point_kJ_mol": 3.5, "entropy_at_298_K_J_mol_K": -172.9, "parting": ["Hf–O 2.17 Å, order 0.53", "H–O 1.26 Å, order 0.44"], "forming": ["Hf–O 2.20 Å, order 0.57", "H–O 1.17 Å, order 0.51"], "charge_on_the_first_reactants_atoms_e": 0.03, "structure_Å": "Hf 0.00 0.00 0.00; C 0.45 3.25 -0.43; H 0.96 3.50 -1.38; H -0.47 3.86 -0.36; H 1.12 3.54 0.41; O 0.15 1.89 -0.37; C 3.05 0.68 1.17; H 3.51 0.77 2.16; H 2.98 1.68 0.71; H 3.69 0.04 0.54; O 1.75 0.13 1.29; O 0.20 -0.74 -1.80; H 0.13 -1.64 -2.13; O -1.80 -0.20 0.75; H -2.60 0.32 0.81; O 0.64 -1.83 1.03; H 0.07 -2.27 1.68; H 1.49 -1.00 1.42"}], "lowest_complexes_found": [{"what": "the reactants' complex", "enthalpy_over_the_free_reactants_at_298_K_kJ_mol": {"ωB97M-V": -51.0, "PW6B95-D3(BJ)": -44.8, "PBE0-D3(BJ)": -47.7, "r²SCAN-D4": -54.8, "range": "10.0 kJ/mol, 20% of their mean size", "signs": "agree"}, "entropy_at_298_K_J_mol_K": -162.6, "parting": ["Hf–O 1.99 Å, order 0.88", "H–O 0.97 Å, order 0.95"], "forming": ["Hf–O 2.41 Å, order 0.32", "H–O 2.18 Å, order 0.03"], "charge_on_the_first_reactants_atoms_e": -0.16}]}], "rates": {"°C": [100, 200, 300, 400], "log10_rate_constant_cm3_per_molecule_and_s": {"ωB97M-V": [-13.2, -13.4, -13.5, -13.5], "PW6B95-D3(BJ)": [-14.2, -14.2, -14.1, -14.1], "PBE0-D3(BJ)": [-12.7, -13.0, -13.2, -13.3], "r²SCAN-D4": [-11.6, -12.1, -12.4, -12.6], "CCSD(T)": [-13.4, -13.5, -13.6, -13.6], "range": [2.6, 2.1, 1.7, 1.5]}, "ωB97M-V_log10_chance_per_collision": [-3.9, -4.2, -4.3, -4.4], "ωB97M-V_limited_at_300_°C_by": "a saddle", "ωB97M-V_tunnelling_factor_at_the_highest_saddle": [1.0, 1.0, 1.0, 1.0]}, "doubts": ["Some of these results are doubtful; see the notes after them."], "notes_on_the_results": {"doubts": ["Its highest saddle lies below the free reactants in electronic energy, where transition-state theory overstates the rate. No barrier was sought on the way into the complex before it."]}, "run_times": ["search over shapes, conformers and spins, with the learned potential OrbMol-v2, 4 runs (3 to 15 atoms): 12 to 53 s each on 4 vCPUs (AMD EPYC, Intel Xeon).", "ωB97X-D3(BJ) relaxations and vibrations, and single points in four functionals, in PySCF, 2 runs (12 to 15 atoms): 368 to 1,074 s each on 8 vCPUs (AMD EPYC, Intel Xeon).", "ωB97X-D3(BJ) relaxations and vibrations, and single points in four functionals, in PySCF, 2 runs (3 to 6 atoms): 18 to 31 s each on 4 vCPUs (AMD EPYC).", "search for a reaction's path, with the learned potential OrbMol-v2, 2 runs (18 atoms): 520 to 611 s each on 16 vCPUs (AMD EPYC).", "ωB97X-D3(BJ) saddle search and vibrations, and single points in four functionals, in PySCF (18 atoms): 1,294 s on 8 vCPUs (AMD EPYC).", "ωB97X-D3(BJ) relaxation of a complex, its vibrations, and single points in four functionals, in PySCF (18 atoms): 1,401 s on 8 vCPUs (AMD EPYC).", "CCSD(T) in a triple-zeta basis, and MP2 in that and a quadruple-zeta one, in PySCF (18 atoms): 6,322 s on 32 vCPUs (Intel Xeon).", "CCSD(T) in a triple-zeta basis, and MP2 in that and a quadruple-zeta one, in PySCF, 2 runs (12 to 15 atoms): 1,068 to 1,864 s each on 16 vCPUs (AMD EPYC).", "CCSD(T) in a triple-zeta basis, and MP2 in that and a quadruple-zeta one, in PySCF, 2 runs (3 to 6 atoms): 5 to 21 s each on 4 vCPUs (AMD EPYC)."]}